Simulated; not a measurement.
{"series": "Substitutional Ir at the 1/2⟨111⟩ edge dislocation in bcc elements", "what_changes": "the host", "about": "These values are gathered from the members' own records, and the series may have further members that aren't given here. A pair of members is compared in the methods that have both. The methods disagree on it if two put it in opposite orders, each by more than any stated margin, and it's otherwise too close to tell if one is within that margin. Signs are counted likewise. A percentage is null where the mean size is within the margin. Agreement between methods doesn't show that they're right.", "quantities": [{"quantity": "the binding energy at the best place found, in eV (positive for attraction)", "methods_and_checks": ["Plane-wave PAW DFT, on periodic arrays of dislocations 1 to 4 nm apart. PBEsol relaxed the structures, or RPBE those of Fe, Co and Ni, and the other methods are single points. This kind of calculation narrowly missed its check against measurements. r²SCAN gave 9 of 13 bindings within a factor of 1.5 (median error 18%), while H in Al, N in Fe, O in Ta and Ag in Al were 36 to 70% too weak. Differences between like cases had 13 of 16 signs right, but a median error of 53%, where 50% was allowed. That covers only the hosts Al, Fe, Ni, Cu, Ag, Ta and W."], "members": [{"member": "Nb", "PBEsol": 0.04, "r²SCAN": 0.04, "RPBE": 0.07}, {"member": "Mo", "PBEsol": 1.04, "r²SCAN": 1.12, "RPBE": 1.02}, {"member": "Ta", "PBEsol": 0.17, "r²SCAN": 0.21, "RPBE": 0.23}, {"member": "W", "PBEsol": 1.48, "r²SCAN": 1.62, "RPBE": 1.46}], "agreement": {"margin": 0.03, "all methods": {"on_each_member's_sign": {"agree": 4, "disagree": 0}, "on_each_pair's_order": {"agree": 6, "disagree": 0}}, "r²SCAN against PBEsol": {"on_each_member's_sign": {"agree": 4, "disagree": 0}, "on_each_pair's_order": {"agree": 6, "disagree": 0}, "mean_difference": 0.065, "mean_absolute_difference_as_percent_of_the_mean_size": 9.5, "mean_absolute_difference_in_changes_between_members_as_percent_of_their_mean_size": 8.9}, "RPBE against PBEsol": {"on_each_member's_sign": {"agree": 4, "disagree": 0}, "on_each_pair's_order": {"agree": 6, "disagree": 0}, "mean_difference": 0.0125, "mean_absolute_difference_as_percent_of_the_mean_size": 4.8, "mean_absolute_difference_in_changes_between_members_as_percent_of_their_mean_size": 5.6}}}]}